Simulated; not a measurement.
{"reaction": "Ni(iPr-dad)2 + OH → Ni(CH3CH(CH3)NCHCHNC(CH3)CH3)(iPr-dad) + H2O", "what": "Abstraction in the gas: OH takes H from C.", "abbreviations": {"iPr-dad": "1,4-diisopropyl-1,4-diazabutadiene, C8H16N2"}, "about": "One reaction of two uncharged molecules in the gas. The first is a precursor for atomic layer or chemical vapour deposition, a fragment of one or the product of its earlier exchanges, and the other a co-reactant, etchant, by-product or radical that it may meet. Such reactions run where doses overlap, and are only analogues of those on a surface. The reaction was listed by rule, so the same pair may react faster in another way, and its molecules may never have been made. Each is taken as a monomer, though some, such as BH3 and many of Al's, dimerise. Formulas show which atoms are joined, and no multiple bonds.", "method": {"program": "PySCF 2.15.1, in Gaussian basis sets with density fitting. Elements beyond Kr have scalar-relativistic core potentials, and lighter ones no relativity.", "search": "The learned potential OrbMol-v2 searched each molecule's shapes, conformers and spins. It sought the path from random guesses with the bonds half made, and by drawing the free molecules together, and followed each saddle down on both sides. Isomers of one complex are taken to interconvert freely.", "structures": "The lowest few forms of each molecule and the lowest path's saddles were relaxed in ωB97X-D3(BJ), in def2-TZVP with def2-SVP on C and H. So were that path's intermediates, and the reactants' complex and the deepest one where the potential binds them by over 34 kJ/mol, in one whole spin. That functional also gave the harmonic vibrations (by finite differences), the dipoles, the Mayer bond orders and the Hirshfeld charges, whose free atoms are spherical, spin-restricted Hartree–Fock ones."}, "no_result": "Ni(CH3CH(CH3)NCHCHNC(CH3)CH3)(iPr-dad) has no result, as its calculation crashed, or ran out of time or memory. So no path was sought.", "run_times": ["search over shapes, conformers and spins, with the learned potential OrbMol-v2, 2 runs (52 to 53 atoms): 577 to 1,147 s each on 16 vCPUs (AMD EPYC, Intel Xeon).", "a molecule's relaxations in PySCF, with no result as it passed its time limit, 2 runs: 60,004 s each on 32 vCPUs (AMD EPYC).", "ωB97X-D3(BJ) relaxations and vibrations, and single points in four functionals, in PySCF (53 atoms): 46,804 s on 60 vCPUs (Intel Xeon).", "search over shapes, conformers and spins, with the learned potential OrbMol-v2, 2 runs (2 to 3 atoms): 9 to 13 s each on 4 vCPUs (Intel Xeon).", "ωB97X-D3(BJ) relaxations and vibrations, and single points in four functionals, in PySCF, 2 runs (2 to 3 atoms): 7 to 18 s each on 4 vCPUs (AMD EPYC).", "a molecule's relaxations in PySCF, with no result as it passed its time limit: 60,004 s on 60 vCPUs (AMD EPYC)."]}